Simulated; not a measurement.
{"subject": "Segregation of Al to the Σ9 (111)/(-1-15)[1-10] asymmetric tilt boundary of Cu (fcc)", "series": ["Guests at the Σ9 (111)/(-1-15)[1-10] asymmetric tilt boundary of Cu (fcc), in which the guest changes", "Al at the grain boundaries of Cu (fcc), in which the boundary changes", "Al at the Σ9 (111)/(-1-15)[1-10] asymmetric tilt boundary of fcc metals, in which the host changes"], "method": "Plane-wave PAW r²SCAN, at a cutoff of 450 eV, with no spin–orbit coupling, zero-point energy or entropy. The periodic cell has 216 sites and one guest for every 1.00 nm² of the boundary, 7.6 Å from its images. Its size is fixed, and its second boundary, whose atoms are held, is 13.3 Å away. The learned potential PET-MAD proposed forms at the boundary from 36 starts. r²SCAN relaxed 7 of those forms, mostly the likeliest to be lowest. The perfect crystal, in a cell of 108 sites, was searched likewise. The starts had the guest both on sites and in holes, and an atom that it replaces goes to the perfect crystal. A guest beside a vacancy wasn't tried, and a large one may lie lower there. Relaxations ran to 0.015 eV/Å, looser than the program's default, on 3 k-points with a Gaussian smearing of 0.25 eV. Each energy is a single point on 24 k-points, at a smearing of 0.15 eV, with a search for lower electronic states, extrapolated to no smearing. In those the program solves a few k-points and interpolates to the rest, which isn't its default, and the search's trials take a coarser mesh. The other cells' meshes are about as dense. The other methods are such single points on r²SCAN's lowest structures, scaled to their own volume of Cu: PBEsol (360 eV, lengths × 0.9964) and RPBE (360 eV, lengths × 1.0269). Neighbours are an element's atoms up to 1.25 times as far as its nearest. A segregation energy is a form's energy less that of the guest's lowest form in the perfect crystal, so a negative one means that the boundary binds it. Whether the guest would dissolve or precipitate isn't tested.", "known_errors": "In our tests on 14 cases in metals, twice the area moved the lowest segregation energy by 0.04 eV on average (6% of the mean size, and at most 0.20 eV), and the change in the work of separation by 0.05 eV on average (5% of the mean size, and at most 0.39 eV). Harder searches on other potentials found a form over 0.05 eV lower, in the bulk or at the boundary, in none of 40 random cases, and on the faces in 1 of 40.", "lab_check": "This sort missed its lab check, of segregation energies in metals. Differences between guests' enthalpies in one metal were off by 0.43 eV, or 139% of their measured size. The median of three of our higher-energy boundaries stood for a polycrystal. Ours is the lowest site's energy at 0 K, while a measurement is made hot, and averages over many sites.", "clean_boundary": {"method": "r²SCAN", "crystal": "fcc", "sigma": 9, "disorientation_deg": 38.94, "energy_J_m2": 0.731, "excess_volume_A": 0.14, "work_of_separation_J_m2": 2.71, "roomiest_hole_radius_A": 1.91, "roomiest_hole_radius_in_the_bulk_A": 1.79, "repeat_in_coincidence_cells": 2, "found_by": "A search of 11,649 trials on interatomic potentials, ranked by the learned PET-MAD, varied the grains' slide, the boundary's number of atoms and its repeat, at the crystal's composition. r²SCAN relaxed the lowest candidates, and this is the lowest of those that ended soundly, or the simplest that ties with it. Another form lies within 3% of its energy. A candidate whose thin grains transformed to their middles fell lower, so this form is metastable in this cell."}, "in_the_perfect_crystal": [{"form": "in place of Cu", "r²SCAN": {"site_without_the_guest": {"neighbours": "12 Cu at a mean 2.53 Å", "Voronoi_volume_A3": 11.4}, "guest_to_neighbours_A": {"Cu": [2.54, 2.54, 2.54, 2.54, 2.54, 2.54, 2.54, 2.54, 2.54, 2.54, 2.55, 2.55]}, "guest_Voronoi_volume_A3": 11.7, "largest_move_of_the_host_A": 0.02, "guest_Bader_charge_e": 1.75}}], "at_the_boundary": [{"form": "in place of Cu, 1.1 Å from the plane (the roomiest site)", "such_places_per_nm2": 3.01, "r²SCAN": {"site_without_the_guest": {"neighbours": "13 Cu at a mean 2.64 Å", "Voronoi_volume_A3": 12.6}, "guest_to_neighbours_A": {"Cu": [2.53, 2.54, 2.54, 2.54, 2.6, 2.6, 2.62, 2.62, 2.75, 2.75, 2.81, 2.82, 2.89]}, "guest_Voronoi_volume_A3": 12.8, "largest_move_of_the_host_A": 0.05, "guest_Bader_charge_e": 1.52, "segregation_energy_eV": -0.16}}, {"form": "in place of Cu, 1.0 Å from the plane", "such_places_per_nm2": 3.01, "r²SCAN": {"site_without_the_guest": {"neighbours": "13 Cu at a mean 2.64 Å", "Voronoi_volume_A3": 12.4}, "guest_to_neighbours_A": {"Cu": [2.48, 2.48, 2.53, 2.53, 2.56, 2.56, 2.6, 2.6, 2.78, 2.78, 2.81, 2.82, 3.03]}, "guest_Voronoi_volume_A3": 12.6, "largest_move_of_the_host_A": 0.05, "guest_Bader_charge_e": 1.61, "segregation_energy_eV": -0.11}}, {"form": "in place of Cu, 1.4 Å from the plane", "such_places_per_nm2": 3.01, "r²SCAN": {"site_without_the_guest": {"neighbours": "12 Cu at a mean 2.59 Å", "Voronoi_volume_A3": 12.1}, "guest_to_neighbours_A": {"Cu": [2.44, 2.49, 2.49, 2.54, 2.54, 2.59, 2.59, 2.65, 2.66, 2.77, 2.8, 2.8]}, "guest_Voronoi_volume_A3": 12.5, "largest_move_of_the_host_A": 0.08, "guest_Bader_charge_e": 1.64, "segregation_energy_eV": -0.04}}, {"form": "in place of Cu, 1.2 Å from the plane", "such_places_per_nm2": 3.01, "r²SCAN": {"site_without_the_guest": {"neighbours": "13 Cu at a mean 2.63 Å", "Voronoi_volume_A3": 12.3}, "guest_to_neighbours_A": {"Cu": [2.45, 2.48, 2.48, 2.54, 2.54, 2.61, 2.61, 2.73, 2.73, 2.77, 2.78, 2.81, 2.89]}, "guest_Voronoi_volume_A3": 12.5, "largest_move_of_the_host_A": 0.06, "guest_Bader_charge_e": 1.62, "segregation_energy_eV": -0.03}}, {"form": "in place of Cu, 3.2 Å from the plane", "such_places_per_nm2": 3.01, "r²SCAN": {"site_without_the_guest": {"neighbours": "12 Cu at a mean 2.59 Å", "Voronoi_volume_A3": 12.1}, "guest_to_neighbours_A": {"Cu": [2.44, 2.48, 2.49, 2.54, 2.54, 2.62, 2.63, 2.65, 2.65, 2.74, 2.75, 2.76, 2.98]}, "guest_Voronoi_volume_A3": 12.3, "largest_move_of_the_host_A": 0.05, "guest_Bader_charge_e": 1.64, "segregation_energy_eV": -0.03}}, {"form": "in place of Cu, 3.4 Å from the plane", "such_places_per_nm2": 3.01, "r²SCAN": {"site_without_the_guest": {"neighbours": "12 Cu at a mean 2.56 Å", "Voronoi_volume_A3": 11.9}, "guest_to_neighbours_A": {"Cu": [2.44, 2.5, 2.5, 2.54, 2.54, 2.59, 2.6, 2.62, 2.62, 2.63, 2.72, 2.72]}, "guest_Voronoi_volume_A3": 12.1, "largest_move_of_the_host_A": 0.06, "guest_Bader_charge_e": 1.67, "segregation_energy_eV": -0.02}}, {"form": "in place of Cu, 0.4 Å from the plane (the tightest site)", "such_places_per_nm2": 3.01, "r²SCAN": {"site_without_the_guest": {"neighbours": "11 Cu at a mean 2.47 Å", "Voronoi_volume_A3": 11.0}, "guest_to_neighbours_A": {"Cu": [2.43, 2.44, 2.44, 2.44, 2.47, 2.48, 2.48, 2.54, 2.54, 2.55, 2.55]}, "guest_Voronoi_volume_A3": 11.3, "largest_move_of_the_host_A": 0.06, "guest_Bader_charge_e": 1.85, "segregation_energy_eV": 0.09}}], "lowest_form": {"segregation_energy_eV": {"r²SCAN": -0.16, "PBEsol": -0.18, "RPBE": -0.09}, "agreement": "The methods agree on the sign. In r²SCAN, PBEsol and RPBE the boundary binds the guest. They span 0.09 eV, or 50% of the largest."}, "cohesion": {"method": "The cell is parted at the weakest cut that was found for the clean boundary (others may be as weak) by 13 Å of vacuum, with a dipole correction, and relaxed. The change in the work of separation is the guest's energy on the faces less that in its lowest form at the boundary (Rice and Wang's measure), so a positive one strengthens it and a negative one embrittles it. This is ideal brittle parting, with no plasticity, and it matters only as far as the guest gathers there. r²SCAN relaxed 6 of the potential's forms on the faces.", "lab_check": "This sort passed its lab check, of the sign of a guest's effect on cohesion in metals. Most of those measurements are loose, and the size of the change is unchecked.", "with_the_guest_in_its_lowest_form_on_or_just_under_either_face": {"form": "in place of Cu, 0.2 Å beyond the outermost plane of a face", "r²SCAN": {"site_without_the_guest": {"neighbours": "9 Cu at a mean 2.52 Å"}, "guest_to_neighbours_A": {"Cu": [2.53, 2.53, 2.54, 2.54, 2.54, 2.54, 2.63, 2.63, 2.63]}, "largest_move_of_the_host_A": 0.05, "guest_Bader_charge_e": 1.36, "change_in_work_function_eV": -0.01, "segregation_energy_eV": -0.16}, "change_in_work_of_separation_eV_per_guest": {"r²SCAN": 0.0, "PBEsol": 0.01, "RPBE": 0.08}, "at_this_coverage": {"r²SCAN": {"J_m2": 0.0, "percent_of_the_clean_work": 0.0}}, "agreement": "In RPBE it raises the work of separation of the boundary. In r²SCAN and PBEsol the value is within 0.05 eV of zero. They span 0.08 eV, or 100% of the largest."}, "with_the_guest_left_where_that_cut_finds_it": "the same form"}, "structure": {"about": "The lowest form at the boundary, relaxed in r²SCAN, in Å, from the guest outwards. The boundary is normal to z.", "cell": [[7.585, 0.0, 0.0], [0.0, 13.138, 0.0], [0.0, 6.147, 25.054]], "atoms": "Al 0.00 0.00 0.00; Cu 2.53 -0.01 -0.01; Cu -2.54 -0.01 0.00; Cu 1.27 2.15 -0.46; Cu -1.27 2.15 -0.45; Cu -1.27 -2.22 -0.46; Cu 1.27 -2.22 -0.46; Cu -1.27 -1.40 1.81; Cu 1.27 -1.40 1.81; Cu -1.27 0.64 -2.35; Cu 1.27 0.64 -2.35; Cu 1.26 0.99 2.31; Cu -1.28 0.99 2.31; Cu 0.00 -1.50 -2.46; Cu -0.01 2.93 1.46; Cu 0.00 2.88 -2.49; Cu -2.53 -1.50 -2.46; Cu 2.53 -1.50 -2.46; Cu 0.00 -0.63 3.85; Cu 2.52 2.93 1.46; Cu -2.54 2.93 1.46; Cu 1.26 -3.90 1.44; Cu -1.27 -3.90 1.44; Cu 3.79 2.14 -0.45; Cu -3.79 -2.21 -0.45; Cu -3.79 -1.40 1.80; Cu 0.00 -4.39 -0.56; Cu 0.00 4.43 -0.49; Cu 0.00 -3.03 3.30; Cu -3.79 0.64 -2.34; Cu 3.79 0.99 2.30; Cu 2.53 2.88 -2.49; Cu -2.53 2.88 -2.49; Cu 2.53 -0.63 3.85; Cu -2.53 -0.63 3.85; Cu -1.26 -3.69 -2.55; Cu 1.27 -3.69 -2.55; Cu -0.01 1.38 -4.47; Cu 1.26 -0.78 -4.50; Cu -1.27 -0.78 -4.50; Cu -0.01 1.70 4.53; Cu 1.25 3.48 3.44; Cu -1.27 3.48 3.44; Cu -2.53 -4.40 -0.56; Cu 2.53 -4.39 -0.56; Cu -2.53 4.42 -0.49; Cu 2.53 4.42 -0.49; Cu -2.53 -3.03 3.30; Cu 2.53 -3.03 3.30; Cu 2.52 1.39 -4.47; Cu -2.54 1.39 -4.47; Cu 0.00 -2.97 -4.57; Cu 2.52 1.70 4.53; Cu -2.54 1.70 4.53; Cu 1.26 5.11 1.59; Cu -1.27 5.11 1.59; Cu 3.79 -3.90 1.44; Cu 1.26 5.09 -2.52; Cu -1.27 5.09 -2.52; Cu -3.79 -3.69 -2.55; Cu 1.26 -2.33 5.29; Cu -1.27 -2.33 5.29; Cu 1.26 3.60 -4.54; Cu -1.27 3.60 -4.54; Cu 3.79 -0.78 -4.50; Cu 2.52 -2.97 -4.56; Cu -2.53 -2.97 -4.56; Cu 1.26 0.06 5.94; Cu -1.27 0.06 5.94; Cu 3.78 3.48 3.44; Cu 0.00 -5.91 2.14; Cu 0.00 -5.90 -2.50; Cu 3.78 5.11 1.59; Cu -0.01 -0.06 -6.56; Cu -1.26 -6.50 -0.30; Cu 1.27 -6.50 -0.30; Cu 1.26 -4.87 4.34; Cu -1.27 -4.87 4.34; Cu 2.53 -5.90 2.14; Cu -2.53 -5.90 2.14; Cu 3.79 5.09 -2.52; Cu -0.01 4.25 5.40; Cu 2.53 -5.90 -2.50; Cu -2.53 -5.90 -2.50; Cu 3.79 -2.33 5.29; Cu 3.79 3.60 -4.54; Cu 1.26 2.12 -6.55; Cu -1.27 2.12 -6.55; Cu 1.26 -5.17 -4.58; Cu -1.27 -5.17 -4.58; Cu 2.52 -0.06 -6.56; Cu -2.54 -0.06 -6.56; Cu 3.78 0.06 5.94; Cu 1.26 -2.25 -6.58; Cu -1.27 -2.25 -6.58; Cu 1.25 2.49 6.59; Cu -1.28 2.49 6.59; Cu 1.26 5.88 3.90; Cu -1.26 5.88 3.90; Cu 2.52 4.25 5.40; Cu -2.54 4.25 5.40; Cu -0.01 -1.60 7.34; Cu -3.79 -6.50 -0.31; Cu 3.79 -4.87 4.34; Cu -0.01 -4.11 6.47; Cu 3.78 2.12 -6.55; Cu 3.79 -5.17 -4.58; Cu -0.01 4.32 -6.61; Cu 3.78 -2.25 -6.58; Cu 2.52 -1.60 7.34; Cu -2.54 -1.60 7.34; Cu 3.78 2.49 6.59; Cu -0.01 -4.44 -6.65; Cu -3.79 5.88 3.90; Cu -0.01 0.82 7.99; Cu 2.52 -4.11 6.47; Cu -2.54 -4.11 6.47; Cu 2.52 4.32 -6.61; Cu -2.54 4.32 -6.61; Cu 2.52 -4.44 -6.64; Cu -2.54 -4.44 -6.64; Cu 2.52 0.82 7.99; Cu -2.54 0.82 7.99; Cu -0.01 -7.34 -4.60; Cu -0.01 -1.54 -8.60; Cu 1.25 0.67 -8.64; Cu -1.28 0.67 -8.64; Cu -0.01 6.65 5.93; Cu 2.52 -7.34 -4.60; Cu -2.53 -7.34 -4.60; Cu 1.26 4.99 7.45; Cu -1.27 4.99 7.45; Cu -0.01 2.82 -8.62; Cu 2.51 -1.54 -8.59; Cu -2.54 -1.54 -8.59; Cu -0.02 3.22 8.63; Cu 1.25 -3.37 8.51; Cu -1.28 -3.37 8.51; Cu 2.52 6.65 5.93; Cu -2.53 6.65 5.93; Cu 2.51 2.82 -8.63; Cu -2.54 2.82 -8.63; Cu 3.78 0.67 -8.64; Cu 1.26 -6.61 -6.68; Cu -1.27 -6.61 -6.68; Cu 1.25 -0.81 9.40; Cu -1.28 -0.81 9.40; Cu 1.25 -3.73 -8.69; Cu -1.28 -3.73 -8.69; Cu 2.51 3.22 8.63; Cu -2.54 3.22 8.63; Cu 3.78 4.99 7.45; Cu 3.78 -3.37 8.51; Cu 3.78 -6.61 -6.68; Cu 3.78 -0.81 9.40; Cu 3.78 -3.73 -8.69; Cu 1.25 1.52 10.08; Cu -1.28 1.52 10.08; Cu -0.01 -5.86 -8.81; Cu 1.25 -0.83 -10.59; Cu -1.28 -0.83 -10.59; Cu -0.01 -2.59 10.47; Cu 3.78 1.52 10.08; Cu 2.51 -5.86 -8.81; Cu -2.54 -5.86 -8.81; Cu -0.02 1.28 -10.82; Cu 1.25 7.37 7.99; Cu -1.28 7.37 7.99; Cu 2.52 -2.59 10.47; Cu -2.54 -2.59 10.47; Cu -0.02 -3.01 -10.68; Cu 2.51 1.28 -10.82; Cu -0.01 5.76 9.59; Cu -2.55 1.28 -10.82; Cu 3.77 -0.83 -10.59; Cu 1.25 3.50 -10.65; Cu -1.28 3.50 -10.65; Cu 1.25 3.91 10.62; Cu 2.51 -3.01 -10.68; Cu -1.28 3.91 10.62; Cu -2.55 -3.01 -10.68; Cu 2.52 5.76 9.59; Cu -2.54 5.76 9.59; Cu 3.78 7.37 7.99; Cu -0.02 -0.09 11.63; Cu 3.77 3.50 -10.65; Cu 2.51 -0.09 11.63; Cu -2.55 -0.09 11.63; Cu 1.25 -8.09 -8.67; Cu 3.77 3.91 10.62; Cu -1.28 -8.09 -8.67; Cu -0.02 2.30 12.12; Cu 1.25 -5.21 -11.12; Cu -1.28 -5.21 -11.12; Cu 3.78 -8.09 -8.67; Cu 2.51 2.30 12.12; Cu -2.55 2.30 12.12; Cu 1.25 -2.03 12.44; Cu -1.28 -2.03 12.44; Cu 3.77 -5.21 -11.12; Cu -0.02 8.14 10.03; Cu -0.02 -7.36 -10.71; Cu 2.51 8.14 10.03; Cu 3.77 -2.03 12.44; Cu -2.55 8.14 10.02; Cu 2.51 -7.36 -10.71; Cu -2.55 -7.36 -10.71; Cu -0.02 4.79 12.47; Cu 2.51 4.79 12.47; Cu -2.55 4.79 12.47; Cu 1.25 6.81 11.80; Cu -1.28 6.81 11.80; Cu 3.77 6.81 11.80; Cu -0.02 8.93 12.33; Cu 2.51 8.93 12.33; Cu -2.55 8.93 12.33"}, "run_times": ["relaxations with the learned potential PET-MAD, which propose the guest's sites, 3 runs (108 to 216 atoms): 103 to 288 s each on 16 vCPUs (AMD EPYC, Intel Xeon).", "r²SCAN relaxation, 4 runs (108 to 109 atoms): 95 to 259 s each on 8 vCPUs (AMD EPYC).", "r²SCAN single point, with a search for lower electronic states, in the DFT code (108 atoms): 354 s on 16 vCPUs (AMD EPYC).", "r²SCAN single point, with a search for lower electronic states, in the DFT code, 3 runs (108 to 216 atoms): 31 to 88 s each on one H200.", "PBEsol stresses of the perfect crystal, for its lattice, in the DFT code (1 atoms): 4 s on 16 vCPUs (AMD EPYC).", "PBEsol single point, with a search for lower electronic states, in the DFT code, 2 runs (108 atoms): 319 to 424 s each on 8 vCPUs (AMD EPYC).", "RPBE stresses of the perfect crystal, for its lattice, in the DFT code (1 atoms): 5 s on 16 vCPUs (AMD EPYC).", "RPBE single point, with a search for lower electronic states, in the DFT code, 2 runs (108 atoms): 466 to 614 s each on 8 vCPUs (AMD EPYC).", "r²SCAN relaxation (216 atoms): 10 s on one H200.", "r²SCAN relaxation, 16 runs (216 atoms): 121 to 853 s each on 16 vCPUs (AMD EPYC, AMD EPYC 9R45, Intel Xeon, Intel Xeon 6975P-C).", "r²SCAN single point, with a search for lower electronic states, in the DFT code, 7 runs (216 atoms): 72 to 79 s each on one H100.", "PBEsol single point, with a search for lower electronic states, in the DFT code, 2 runs (216 atoms): 659 to 782 s each on 16 vCPUs (AMD EPYC, AMD EPYC 9R45).", "RPBE single point, with a search for lower electronic states, in the DFT code (216 atoms): 1,700 s on 16 vCPUs (Intel Xeon).", "RPBE single point, with a search for lower electronic states, in the DFT code, 2 runs (216 atoms): 25 to 34 s each on one H200.", "r²SCAN single point, with a search for lower electronic states, in the DFT code, 2 runs (216 atoms): 1,005 to 2,979 s each on 32 vCPUs (Intel Xeon).", "PBEsol single point, with a search for lower electronic states, in the DFT code (216 atoms): 1,167 s on 32 vCPUs (AMD EPYC 9755).", "PBEsol single point, with a search for lower electronic states, in the DFT code (216 atoms): 34 s on one H200.", "RPBE single point, with a search for lower electronic states, in the DFT code (216 atoms): 923 s on 32 vCPUs (Intel Xeon)."]}